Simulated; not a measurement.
{"reaction": "Al(CH3)3 + HOSiH2OSiH2OH → Al(OSiH2OSiH2OH)(CH3)2 + CH4", "site": "HOSiH2OSiH2OH stands for a pair of neighbouring silanols. The surface is silica.", "what": "Exchange. It breaks Al–C and H–O, and makes Al–O and H–C.", "about": "In area-selective deposition, unwanted growth often starts at a few sites or flaws of the surface that should stay bare. This is one first reaction at such a site, of a precursor, a fragment of one, an inhibitor, a co-reactant or a by-product. The second reactant is a small molecule that stands for one site of a surface, and its other groups only cap the bonds that would go on into the solid. It's free in the gas, so it lacks the solid's stiffness, crowding and neighbouring sites, and a cap that bends round and binds can set a value or a trend. Each molecule is taken as a monomer, though some dimerise, as many of Al's do. The entropies and rates are those of two free molecules, so they don't give a chance of sticking to a surface. The reaction was listed by rule, so the same pair may react faster in another way, and its molecules may never have been made. A complex may be held by a cap, and needn't be the lowest. Formulas show which atoms were joined at the start, and no multiple bonds.", "method": {"program": "PySCF 2.15.1, in Gaussian basis sets with density fitting. Elements beyond Kr have scalar-relativistic core potentials, and lighter ones no relativity.", "search": "The learned potential OrbMol-v2 searched each molecule's shapes, conformers and spins. It sought the path from random guesses with the bonds half made, and by drawing the free molecules together, and followed each saddle down on both sides. Isomers of one complex are taken to interconvert freely.", "structures": "The lowest few forms of each molecule and the lowest path's saddles were relaxed in ωB97X-D3(BJ), in def2-TZVP with def2-SVP on C and H. So were that path's intermediates, and the reactants' complex and the deepest one where the potential binds them by over 34 kJ/mol, in one whole spin. That functional also gave the harmonic vibrations (by finite differences), the dipoles, the Mayer bond orders and the Hirshfeld charges, whose free atoms are spherical, spin-restricted Hartree–Fock ones.", "energies": "Single points on those structures in def2-TZVPD, with no counterpoise correction. ωB97M-V is the main method, and each molecule has the spin that is lowest in it. Open shells are unrestricted, and so is a singlet saddle, pair's complex or molecule with a partly filled d shell, where ωB97X-D3(BJ) finds that lower. Those states were tested for stability only in that functional, from which the others start. The d⁰ molecules of Cr, Ru and Os were tested too, unless a doubt says otherwise, but are taken as open shells only where all four functionals prefer that by 8 kJ/mol or more, since exact exchange favours it. Other singlet molecules are restricted and untested. r²SCAN has no exact exchange, and usually puts barriers too low. Spin–orbit coupling is left out, but for the levels of free O, OH and halogen atoms, which are from separate first-order PBE0 runs in our DFT code.", "CCSD(T)": "On restricted Hartree–Fock orbitals with a frozen core, in def2-TZVPP, plus MP2's change on going to def2-QZVPP. It isn't extrapolated to a complete basis. Transition metals' outer s and p shells, and the d shells of Ga to Br and In to I, are correlated in these valence bases with no counterpoise correction, which overbinds their saddles and complexes (by up to 26 kJ/mol, or 39%, in a few tests in MP2).", "thermal_terms": "Ideal gases at 1 bar, of rigid rotors with unscaled harmonic vibrations, each in one conformer. The entropy of modes under about 100 cm⁻¹ is damped by Grimme's formula. All the methods share these terms.", "rates": "Transition-state theory from the free reactants over each saddle, with Eckart's tunnelling. That is in series with their meeting, as hard spheres 5 Å across, and with the products' parting, by detailed balance with such a meeting (or for a single product, with its falling apart at kT/h). They're forward rates, in the limit of high pressure, with any complex in a steady state. An error of 10 kJ/mol changes one eightfold at 300 °C. The shared entropies' error can be tenfold too, and isn't in the spread."}, "known_errors": ["Against measurements on small molecules, ωB97M-V missed three of our five marks. Its reaction enthalpies are off by 7 kJ/mol on average (8%) in 27 cases with no transition metal, which passed, and by 20 (24%) in 14 with one, which missed. Its 16 rates of abstraction are off threefold on average, which passed. Its 12 other rates are off twentyfold, and their changes between like cases by 106%, which missed. The worst are its only two of transition metals: Ti(NMe2)4 with NH3 is ten million times too slow, for no known reason, and Fe(CO)4 with H2, which changes spin, 20,000 times too fast. Its 20 activation energies are off by 7 kJ/mol (42%), which missed. In that order CCSD(T), which lacks that Ti case, is off by 6%, 16%, elevenfold, eightfold and 21%. Four more cases have no calculated rate. Nearly all the rates are of silanes and germanes, and none is of Mo, W, Ru, Rh or Ir, nor of an exchange between centres, a silylation, an addition to an oxo or a transfer of O.", "In 47 random cases with a rate, most of them small, a separate search from other random starts gave one over ten times higher in 1 (2%), by 300,000 times, and over ten times lower in 2.", "DFT refines only the potential's lowest saddle for a stage, unless that fails. ", "No site's model was checked against a measurement on a surface. So a small difference between two sites may be chance."], "molecules": {"Al(CH3)3": {"spin": "singlet", "reacting_bonds": ["Al–C 1.96 Å, order 1.05"], "dipole_D": 0.01, "symmetry_number": 6}, "HOSiH2OSiH2OH": {"spin": "singlet", "reacting_bonds": ["H–O 0.97 Å, order 0.93"], "dipole_D": 2.44, "symmetry_number": 1}, "Al(OSiH2OSiH2OH)(CH3)2": {"spin": "singlet", "reacting_bonds": ["Al–O 1.75 Å, order 0.94"], "charges_e": ["Al +0.52"], "dipole_D": 3.28, "symmetry_number": 1}, "CH4": {"spin": "singlet", "reacting_bonds": ["H–C 1.10 Å, order 1.00"], "dipole_D": 0.0, "symmetry_number": 12}}, "reaction_enthalpy_at_298_K_kJ_mol": {"ωB97M-V": -228.5, "PW6B95-D3(BJ)": -232.3, "PBE0-D3(BJ)": -222.2, "r²SCAN-D4": -233.5, "CCSD(T)": -232.6, "range": "11.3 kJ/mol, 5% of their mean size", "signs": "agree"}, "of_which_zero_point_kJ_mol": 6.3, "reaction_entropy_at_298_K_J_mol_K": -64.1, "ωB97M-V_reaction_free_energy_at_1_bar_kJ_mol": {"100 °C": -205.2, "200 °C": -199.5, "300 °C": -193.9, "400 °C": -188.3}, "paths": [{"whole_spin": "singlet", "tries": 224, "path": "The lowest found. A lower one may exist.", "stages": [{"saddle_between": "the reactants' complex and the products' complex, by descents on the potential, whose saddle is like this one", "imaginary_mode_cm-1": "809i", "enthalpy_over_the_free_reactants_at_298_K_kJ_mol": {"ωB97M-V": -30.2, "PW6B95-D3(BJ)": -32.9, "PBE0-D3(BJ)": -35.3, "r²SCAN-D4": -43.2, "CCSD(T)": -26.1, "range": "17.1 kJ/mol, 51% of their mean size", "signs": "agree"}, "of_which_zero_point_kJ_mol": 0.1, "entropy_at_298_K_J_mol_K": -198.8, "parting": ["Al–C 2.11 Å, order 0.75", "H–O 1.10 Å, order 0.56"], "forming": ["Al–O 1.96 Å, order 0.48", "H–C 1.59 Å, order 0.32"], "charge_on_the_first_reactants_atoms_e": -0.11, "structure_Å": "Al 0.00 0.00 0.00; C 0.31 1.93 0.19; H -0.21 2.52 -0.59; H -0.02 2.31 1.17; H 1.38 2.17 0.08; C 1.36 -0.72 -1.46; H 1.44 -1.80 -1.65; H 2.17 -0.49 -0.74; H 1.63 -0.17 -2.37; C -0.08 -1.36 1.40; H 0.89 -1.89 1.51; H -0.34 -0.94 2.39; H -0.83 -2.14 1.17; O -2.35 0.63 1.09; H -2.73 -0.24 1.26; Si -3.26 1.75 0.28; H -4.69 1.57 0.62; H -2.75 3.07 0.69; O -3.09 1.56 -1.33; Si -2.14 0.73 -2.36; H -1.24 1.66 -3.09; H -3.00 -0.02 -3.31; O -1.24 -0.34 -1.48; H -0.20 -0.58 -1.76"}], "lowest_complexes_found": [{"what": "the reactants' complex", "enthalpy_over_the_free_reactants_at_298_K_kJ_mol": {"ωB97M-V": -78.9, "PW6B95-D3(BJ)": -77.6, "PBE0-D3(BJ)": -78.2, "r²SCAN-D4": -80.3, "range": "2.7 kJ/mol, 3% of their mean size", "signs": "agree"}, "entropy_at_298_K_J_mol_K": -188.1, "parting": ["Al–C 1.99 Å, order 0.99", "H–O 0.97 Å, order 0.89"], "forming": ["Al–O 2.02 Å, order 0.42", "H–C 3.03 Å, order 0.00"], "charge_on_the_first_reactants_atoms_e": -0.22}]}], "rates": {"°C": [100, 200, 300, 400], "log10_rate_constant_cm3_per_molecule_and_s": {"ωB97M-V": [-12.6, -13.2, -13.6, -13.9], "PW6B95-D3(BJ)": [-12.2, -12.9, -13.4, -13.7], "PBE0-D3(BJ)": [-11.8, -12.7, -13.2, -13.5], "r²SCAN-D4": [-10.8, -11.8, -12.4, -12.9], "CCSD(T)": [-13.1, -13.7, -14.0, -14.2], "range": [2.3, 1.9, 1.6, 1.3]}, "ωB97M-V_log10_chance_per_collision": [-3.1, -3.8, -4.2, -4.5], "ωB97M-V_limited_at_300_°C_by": "a saddle", "ωB97M-V_tunnelling_factor_at_the_highest_saddle": [1.0, 1.0, 1.0, 1.0]}, "doubts": ["Some of these results are doubtful; see the notes after them."], "notes_on_the_results": {"doubts": ["In the product the new group has bent back and binds the metal again (Al–O 2.02 Å, order 0.45), which lowers its enthalpy and entropy. A surface may not allow that, unless it's by a neighbouring group of the site itself.", "The proton passes straight from the first OH. ", "Its highest saddle lies below the free reactants in electronic energy, where transition-state theory overstates the rate. No barrier was sought on the way into the complex before it."]}, "run_times": ["search over shapes, conformers and spins, with the learned potential OrbMol-v2, 4 runs (5 to 19 atoms): 9 to 100 s each on 4 vCPUs (AMD EPYC, Intel Xeon).", "ωB97X-D3(BJ) relaxations and vibrations, and single points in four functionals, in PySCF, 2 runs (5 to 13 atoms): 15 to 320 s each on 4 vCPUs (AMD EPYC).", "ωB97X-D3(BJ) relaxations and vibrations, and single points in four functionals, in PySCF, 2 runs (11 to 19 atoms): 267 to 1,589 s each on 8 vCPUs (AMD EPYC, Intel Xeon).", "search for a reaction's path, with the learned potential OrbMol-v2, 2 runs (24 atoms): 584 to 669 s each on 16 vCPUs (AMD EPYC, Intel Xeon).", "ωB97X-D3(BJ) saddle search and vibrations, and single points in four functionals, in PySCF (24 atoms): 1,343 s on 16 vCPUs (AMD EPYC).", "ωB97X-D3(BJ) relaxation of a complex, its vibrations, and single points in four functionals, in PySCF (24 atoms): 1,650 s on 16 vCPUs (AMD EPYC).", "CCSD(T) in a triple-zeta basis, and MP2 in that and a quadruple-zeta one, in PySCF, 2 runs (19 to 24 atoms): 2,015 to 6,052 s each on 32 vCPUs (AMD EPYC).", "CCSD(T) in a triple-zeta basis, and MP2 in that and a quadruple-zeta one, in PySCF, 2 runs (11 to 13 atoms): 398 to 599 s each on 8 vCPUs (AMD EPYC).", "CCSD(T) in a triple-zeta basis, and MP2 in that and a quadruple-zeta one, in PySCF (5 atoms): 7 s on 4 vCPUs (AMD EPYC)."]}